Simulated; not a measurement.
{"reaction": "Co(tmeda)Cl2 + SiH2Cl2 → CoH(tmeda)Cl + SiHCl3", "what": "Exchange of ligands in the gas: Cl on Co changes places with H on the Si of SiH2Cl2.", "abbreviations": {"tmeda": "tetramethylethylenediamine, C6H16N2"}, "about": "One reaction of two uncharged molecules in the gas. The first is a precursor for atomic layer or chemical vapour deposition, a fragment of one or the product of its earlier exchanges, and the other a co-reactant, etchant, by-product or radical that it may meet. Such reactions run where doses overlap, and are only analogues of those on a surface. The reaction was listed by rule, so the same pair may react faster in another way, and its molecules may never have been made. Each is taken as a monomer, though some, such as BH3 and many of Al's, dimerise. Formulas show which atoms are joined, and no multiple bonds.", "method": {"program": "PySCF 2.15.1, in Gaussian basis sets with density fitting. Elements beyond Kr have scalar-relativistic core potentials, and lighter ones no relativity.", "search": "The learned potential OrbMol-v2 searched each molecule's shapes, conformers and spins. It sought the path from random guesses with the bonds half made, and by drawing the free molecules together, and followed each saddle down on both sides. Isomers of one complex are taken to interconvert freely.", "structures": "The lowest few forms of each molecule and the lowest path's saddles were relaxed in ωB97X-D3(BJ), in def2-TZVP with def2-SVP on C and H. So were that path's intermediates, and the reactants' complex and the deepest one where the potential binds them by over 34 kJ/mol, in one whole spin. That functional also gave the harmonic vibrations (by finite differences), the dipoles, the Mayer bond orders and the Hirshfeld charges, whose free atoms are spherical, spin-restricted Hartree–Fock ones.", "energies": "Single points on those structures in def2-TZVPD, with no counterpoise correction. ωB97M-V is the main method, and each molecule has the spin that is lowest in it. Open shells are unrestricted, and so is a singlet saddle, pair's complex or molecule with a partly filled d shell, where ωB97X-D3(BJ) finds that lower. Those states were tested for stability only in that functional, from which the others start. The d⁰ molecules of Cr, Ru and Os were tested too, unless a doubt says otherwise, but are taken as open shells only where all four functionals prefer that by 8 kJ/mol or more, since exact exchange favours it. Other singlet molecules are restricted and untested. r²SCAN has no exact exchange, and usually puts barriers too low. Spin–orbit coupling is left out, but for the levels of free O, OH and halogen atoms, which are from separate first-order PBE0 runs in our DFT code.", "thermal_terms": "Ideal gases at 1 bar, of rigid rotors with unscaled harmonic vibrations, each in one conformer. The entropy of modes under about 100 cm⁻¹ is damped by Grimme's formula. All the methods share these terms.", "rates": "Transition-state theory from the free reactants over each saddle, with Eckart's tunnelling. That is in series with their meeting, as hard spheres 5 Å across, and with the products' parting, by detailed balance with such a meeting (or for a single product, with its falling apart at kT/h). They're forward rates, in the limit of high pressure, with any complex in a steady state. An error of 10 kJ/mol changes one eightfold at 300 °C. The shared entropies' error can be tenfold too, and isn't in the spread."}, "known_errors": ["Against measurements on small molecules, ωB97M-V missed three of our five marks. Its reaction enthalpies are off by 7 kJ/mol on average (8%) in 27 cases with no transition metal, which passed, and by 20 (24%) in 14 with one, which missed. Its 16 rates of abstraction are off threefold on average, which passed. Its 12 other rates are off twentyfold, and their changes between like cases by 106%, which missed. The worst are its only two of transition metals: Ti(NMe2)4 with NH3 is ten million times too slow, for no known reason, and Fe(CO)4 with H2, which changes spin, 20,000 times too fast. Its 20 activation energies are off by 7 kJ/mol (42%), which missed. In that order CCSD(T), which lacks that Ti case, is off by 6%, 16%, elevenfold, eightfold and 21%. Four more cases have no calculated rate. Nearly all the rates are of silanes and germanes, and none is of Mo, W, Ru, Rh or Ir, nor of an exchange between centres, a silylation, an addition to an oxo or a transfer of O.", "In 47 random cases with a rate, most of them small, a separate search from other random starts gave one over ten times higher in 1 (2%), by 300,000 times, and over ten times lower in 2.", "DFT refines only the potential's lowest saddle for a stage, unless that fails. "], "molecules": {"Co(tmeda)Cl2": {"spin": "quartet", "reacting_bonds": ["Co–Cl 2.21 Å, order 0.85"], "charges_e": ["Co +0.26"], "dipole_D": 8.75, "symmetry_number": 2}, "SiH2Cl2": {"spin": "singlet", "reacting_bonds": ["Si–H 1.47 Å, order 0.94"], "charges_e": ["Si +0.35"], "dipole_D": 1.23, "symmetry_number": 2}, "CoH(tmeda)Cl": {"spin": "quartet", "reacting_bonds": ["Co–H 1.60 Å, order 0.95"], "charges_e": ["Co +0.17"], "dipole_D": 8.13, "symmetry_number": 1}, "SiHCl3": {"spin": "singlet", "reacting_bonds": ["Si–Cl 2.03 Å, order 1.22"], "charges_e": ["Si +0.35"], "dipole_D": 0.83, "symmetry_number": 3}}, "reaction_enthalpy_at_298_K_kJ_mol": {"ωB97M-V": 86.0, "PW6B95-D3(BJ)": 91.2, "PBE0-D3(BJ)": 88.3, "r²SCAN-D4": 83.5, "range": "7.7 kJ/mol, 9% of their mean size", "signs": "agree"}, "of_which_zero_point_kJ_mol": -5.9, "reaction_entropy_at_298_K_J_mol_K": 6.1, "ωB97M-V_reaction_free_energy_at_1_bar_kJ_mol": {"100 °C": 83.4, "200 °C": 82.2, "300 °C": 80.8, "400 °C": 79.3}, "paths": [{"whole_spin": "quartet", "tries": 160, "path": "The lowest found. A lower one may exist.", "stages": [{"saddle_between": "the reactants' complex and the products' complex, by descents on the potential, whose saddle is like this one", "imaginary_mode_cm-1": "29i", "enthalpy_over_the_free_reactants_at_298_K_kJ_mol": {"ωB97M-V": 65.3, "PW6B95-D3(BJ)": 56.8, "PBE0-D3(BJ)": 56.9, "r²SCAN-D4": 58.9, "range": "8.5 kJ/mol, 14% of their mean size", "signs": "agree"}, "of_which_zero_point_kJ_mol": 5.9, "entropy_at_298_K_J_mol_K": -200.9, "parting": ["Co–Cl 2.56 Å, order 0.30", "Si–H 1.60 Å, order 0.58"], "forming": ["Co–H 1.72 Å, order 0.38", "Si–Cl 2.18 Å, order 0.88"], "other_bonds_between_the_two": ["Co–Si 2.88 Å, order 0.22"], "charge_on_the_first_reactants_atoms_e": 0.26, "spin_on_them": 2.92, "structure_Å": "Co 0.00 0.00 0.00; C -2.56 -1.05 -1.03; H -3.18 -1.60 -1.76; H -3.05 -0.10 -0.79; H -2.47 -1.63 -0.10; N -1.22 -0.78 -1.58; C -1.35 0.07 -2.78; H -0.37 0.27 -3.22; H -1.99 -0.43 -3.53; H -1.81 1.03 -2.50; C -0.53 -2.05 -1.92; H -0.87 -2.42 -2.91; H -0.82 -2.80 -1.18; C 0.98 -1.87 -1.92; H 1.48 -2.80 -2.25; H 1.27 -1.07 -2.62; N 1.46 -1.46 -0.58; C 1.45 -2.60 0.36; H 0.45 -3.02 0.47; H 2.14 -3.39 0.00; H 1.77 -2.26 1.35; C 2.82 -0.90 -0.65; H 3.54 -1.66 -1.00; H 3.12 -0.57 0.35; H 2.83 -0.04 -1.33; Cl -0.69 -0.67 2.00; Cl -1.41 2.14 0.01; Cl 1.68 1.97 -2.65; Si 0.43 2.65 -1.04; H 1.18 3.59 -0.19; H 1.01 1.36 -0.32; Cl -0.64 3.94 -2.33"}], "lowest_complexes_found": [{"what": "the reactants' complex", "enthalpy_over_the_free_reactants_at_298_K_kJ_mol": {"ωB97M-V": -24.9, "PW6B95-D3(BJ)": -26.4, "PBE0-D3(BJ)": -22.6, "r²SCAN-D4": -19.0, "range": "7.4 kJ/mol, 32% of their mean size", "signs": "agree"}, "entropy_at_298_K_J_mol_K": -162.3, "parting": ["Co–Cl 2.24 Å, order 0.76", "Si–H 1.47 Å, order 0.94"], "forming": ["Co–H 4.25 Å, order 0.00", "Si–Cl 3.17 Å, order 0.11"], "charge_on_the_first_reactants_atoms_e": 0.04, "spin_on_them": 2.99}]}], "rates": {"°C": [100, 200, 300, 400], "log10_rate_constant_cm3_per_molecule_and_s": {"ωB97M-V": [-26.1, -24.0, -22.7, -21.7], "PW6B95-D3(BJ)": [-24.9, -23.1, -21.9, -21.0], "PBE0-D3(BJ)": [-24.9, -23.1, -21.9, -21.0], "r²SCAN-D4": [-25.2, -23.3, -22.1, -21.2], "range": [1.2, 0.9, 0.8, 0.7]}, "ωB97M-V_log10_chance_per_collision": [-16.5, -14.5, -13.2, -12.2], "ωB97M-V_limited_at_300_°C_by": "a saddle", "ωB97M-V_tunnelling_factor_at_the_highest_saddle": [1.0, 1.0, 1.0, 1.0]}, "run_times": ["search over shapes, conformers and spins, with the learned potential OrbMol-v2, 2 runs (27 atoms): 89 to 162 s each on 16 vCPUs (AMD EPYC).", "ωB97X-D3(BJ) relaxations and vibrations, and single points in four functionals, in PySCF, 2 runs (27 atoms): 6,129 to 9,839 s each on 16 vCPUs (AMD EPYC, Intel Xeon).", "search over shapes, conformers and spins, with the learned potential OrbMol-v2, 2 runs (5 atoms): 13 to 15 s each on 4 vCPUs (AMD EPYC, Intel Xeon).", "ωB97X-D3(BJ) relaxations and vibrations, and single points in four functionals, in PySCF (5 atoms): 66 s on 4 vCPUs (AMD EPYC).", "ωB97X-D3(BJ) relaxations and vibrations, and single points in four functionals, in PySCF (5 atoms): 83 s on 8 vCPUs (Intel Xeon).", "search for a reaction's path, with the learned potential OrbMol-v2, 2 runs (32 atoms): 2,259 to 2,747 s each on 16 vCPUs (AMD EPYC).", "ωB97X-D3(BJ) saddle search and vibrations, and single points in four functionals, in PySCF (32 atoms): 13,913 s on 32 vCPUs (AMD EPYC).", "ωB97X-D3(BJ) relaxation of a complex, its vibrations, and single points in four functionals, in PySCF (32 atoms): 19,741 s on 32 vCPUs (Intel Xeon)."]}